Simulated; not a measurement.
{"formula": "Dy3O4Br", "space_group": "Cmcm", "property": "refractive index and optical absorption", "method": {"name": "r²SCAN by independent particles, moved to HSE06's gap, without excitons, local fields, phonons or spin–orbit coupling", "program": "our DFT code", "known_error": "We have no test with 4f electrons held in the core, and in our tests on 54 other crystals with direct gaps over 1.2 eV, it missed the refractive index measured below the gap by 3% on average."}, "notes": ["The 4f electrons of Dy are held in the core, so every transition from or to them is missing, and the real crystal can absorb light below these onsets.", "The remaining notes are on the crystal's structure and ground state.", "Dy is calculated as trivalent, with its 4f electrons held in the core, so their moment and levels are left out. Its PAW file is pslibrary's, regenerated with an added f projector that was set by agreement with VASP.", "The gap in r²SCAN is usually too narrow, but the 4f levels that are left out, above all Pr's and Tb's, can really lie inside a wide gap, and make the real one narrower still."], "structure": {"cell": {"a": 4.05, "b": 11.714, "c": 11.608}, "sites": [["Dy", "4c", 0, 0.3811, 0.25], ["Dy", "8f", 0, 0.3147, 0.6031], ["O", "4c", 0, 0.5659, 0.25], ["O", "4c", 0, 0.8075, 0.25], ["O", "8f", 0, 0.2699, 0.0899], ["Br", "4a", 0, 0, 0]], "relaxed_in": "r²SCAN", "starting_structure": "a guess, made by putting other elements into another crystal's structure, and relaxing or resizing it with learned potentials"}, "values": {"refractive_index_at_long_wavelengths": 1.92, "electronic_permittivity": 3.7, "refractive_index_at_589_nm": 1.95, "refractive_index_at_589_nm_by_polarisation": {"along a": 1.96, "along b": 1.95, "along c": 1.96}, "birefringence_at_long_wavelengths": 0.012, "birefringence_at_589_nm": 0.014, "abbe_number": 43, "onset_of_direct_absorption_at_1_per_μm_eV": 6.0, "onset_above_band_gap_eV": 0.33, "onset_of_direct_absorption_at_10_per_μm_eV": 6.58, "direct_absorption_at_589_nm_per_μm": 0, "efficiency_of_an_ideal_solar_cell_0.5_μm_thick_by_direct_absorption_percent": 0.0}, "ground_state": {"method": "r²SCAN", "program": "our DFT code", "energy_above_hull_meV_per_atom": 0, "magnetic_order_without_4f_moments": "none"}, "notes_on_the_results": {"notes": ["Every transition is moved up by 0.81 eV, which makes the least direct gap 5.67 eV, as in HSE06. That is also its band gap.", "The transition across r²SCAN's least direct gap, at Γ, is weak: its Kane energy 2|p|²/m is 0.06 eV, as a mean over polarisations (0.18 along a, 0.00 along b and 0.00 along c). The first transition at that point whose mean Kane energy is 1 eV or more lies 0.26 eV higher.", "Direct absorption that is under 1 per μm, but can still matter in a thick piece, begins at the least direct gap of 5.67 eV.", "Some polarisation reaches 1 per μm at 5.93 eV, and at 6.15 eV all of them do, a spread of 0.22 eV. By axis, it is first reached at 6.14 eV along a, 6.15 eV along b and 5.93 eV along c.", "Up to 13 eV, the mean ε₂, smoothed by 0.1 eV, has a peak of 6.6 at 9.6 eV.", "The onsets share the error of HSE06's gap. In our tests on crystals other than halides to which it gave 4 to 6 eV, HSE06 missed 14 measured band gaps by 0.4 eV on average, nearly always too narrow, and 28 edges of absorption by as much, either way."]}, "run_times": {"this_property": ["Our DFT code, HSE06 single point with band energies (16 atoms, 24 k-points, bands at 5 k-points): 2.9 min on 16 vCPUs (Intel Xeon).", "Our DFT code, r²SCAN single point with independent-particle optics (16 atoms, 80 k-points, 40-point k-mesh for the optics, 150 bands, k·p interpolation between the k-points): 3.1 min on 4 vCPUs (Intel Xeon).", "Our DFT code, r²SCAN single point with independent-particle optics (16 atoms, 80 k-points, 1 k-point for the optics, 64 empty bands): 57 s on 4 vCPUs (Intel Xeon).", "Together these used 63 vCPU-minutes."]}}